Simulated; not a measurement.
{"property": "how strain changes a point defect's energies", "host": "4H-SiC", "formula": "SiC", "defect": "As on a site of Si paired with F on a site of C", "symbol": "As_Si–F_C", "method": "Plane-wave PAW DFT, in a supercell of 400 sites with one k-point at Γ, Gaussian smearing of 0.01 eV and no symmetry, at 0 K and without vibrations, dispersion or spin–orbit coupling. Each charge starts from its own lowest site, structure and spin, which a search of many sites, rebonded shapes and random moves had found in r²SCAN and HSE06, without strain and with an older build. HSE06 relaxed the atoms to 0.005 eV/Å without strain, and to 0.01 at each strain of the series. DD-r²SCAN and r²SCAN each moved the atoms again, without strain. Each method has its own lattice and elastic constants, and its cutoff's middle is 510 eV in HSE06, 570 eV in DD-r²SCAN and 570 eV in r²SCAN. DD-r²SCAN is a dielectric-dependent global hybrid on r²SCAN, whose 15.1% of exact exchange is the inverse of r²SCAN's optical permittivity. G₀W₀ gives only the slope of the host's gap, on r²SCAN's orbitals and lattice and among 6×6×2 k-points. Each relaxed cell was searched for lower electronic states, with an open shell's net spin held. A strained one starts from the unstrained structure and magnetic order, so another form may come lower under strain. Dipoles come from the stress less the perfect supercell's, averaged over the defect's own symmetry. Charged formation energies have Kumagai and Oba's correction, with r²SCAN's static permittivity and its slope in the strain. Their dipoles take the band edge's own slope, in place of the program's estimated offset.", "known_error": "Against measurements, and as a share of their mean size, HSE06 missed the volumes of 12 dopants in Si, Ge, GaAs and diamond by 20% on average, the pressure shifts of 16 levels in Si, Ge, GaAs and InP by 19%, and the traceless dipoles of 6 defects in Si and diamond by 26%, with every clear sign right. Most of those levels' shifts are largely the band's own. No other host was checked, and so no oxide or nitride.", "definitions": "Strain and stress are positive in tension. The conventional cell's a lies along x and its b in the plane of x and y, and tensors are listed as xx, yy, zz, yz, xz and xy. The elastic dipole is minus the formation energy's slope in the strain, with the atoms' chemical potentials fixed. The relaxation volume is that energy's slope in the pressure, where 1 Å³ is 6.24 meV/GPa. It's the crystal's change of volume at a fixed number of sites. An atom's listed neighbours are only its nearest, and may leave out bonds that are over about a tenth longer. A charged defect's values depend on where its electrons go, and have the Fermi level tied to the valence band's top unless they name the conduction band. Where a strain splits either edge, dipoles and slopes take its mean, while the series takes the highest valence state and the lowest conduction one. Under biaxial strain the crystal is a film on the named plane with a free face, and under uniaxial stress a bar along the named direction with free sides, both by linear elasticity. Slopes are for the printed orientation under each equivalent plane or direction. The series takes at each sign the one that lowers the energy most, as if the defect could turn. Each charge is oriented and turned by itself, so the difference of two charges' printed slopes needn't be a level's. The values hold only for the printed form and its copies under the host's symmetry. Any form on an unlike site or along an unlike bond (basal instead of along c, or the reverse) wasn't strained, though it can lie close in energy and have slopes of the other sign.", "notes": ["At a biaxial strain of -2% in HSE06, the charge +2 may have changed its form, as an atom moved 0.64 Å and its energy is 52 meV lower than the stresses account for.", "At a biaxial strain of -2% in HSE06, the charge +1 may have changed its form, as an atom moved 0.24 Å and its energy is 17 meV higher than the stresses account for.", "At a biaxial strain of -2% in HSE06, the charge 0 may have changed its form, as an atom moved 0.45 Å.", "At a biaxial strain of -1% in HSE06, the charge 0 may have changed its form, as an atom moved 0.46 Å.", "At a biaxial strain of +2% in HSE06, the charge 0 may have changed its form, as an atom moved 0.84 Å and its energy is 417 meV lower than the stresses account for."], "host_crystal": {"space_group": "P6_3mc", "a_b_c_Å": {"HSE06": [3.073, 3.073, 10.056], "DD-r²SCAN": [3.069, 3.069, 10.048], "r²SCAN": [3.078, 3.078, 10.077]}, "volume_per_atom_Å3": {"HSE06": 10.28, "DD-r²SCAN": 10.25, "r²SCAN": 10.33}, "bulk_modulus_GPa": {"HSE06": 232, "DD-r²SCAN": 235, "r²SCAN": 227}, "elastic_constants_in_HSE06_GPa": {"C11": 528, "C12": 115, "C13": 57, "C33": 577, "C44": 171, "C66": 207}, "band_gap_eV": {"HSE06": 3.15, "DD-r²SCAN": 3.51, "r²SCAN": 2.61}, "gap_under_pressure_meV_per_GPa": {"HSE06": 2.3, "DD-r²SCAN": 3.0, "r²SCAN": 2.3, "G₀W₀": 4.4}, "dipole_to_add_per_unit_charge_for_the_conduction_band_in_HSE06_eV": [-2.6, -2.6, 6.8, 0.0, 0.0, 0.0]}, "states": [{"charge": 2, "net_spin_μB": 0, "structure_in_HSE06": {"point_group_within_0.1_Å": "m", "in_words": "One F has 2 Si at 1.83 Å, and lies 0.74 Å from a site of C, which in the perfect crystal has 4 neighbours at a mean 1.88 Å. One As has 3 C at 1.94 to 1.97 Å, and lies on a site of Si, which in the perfect crystal has 4 neighbours at a mean 1.89 Å. The host's other largest moves are Si by 0.41 Å.", "nearest_atoms_Å": ["F 0.00 1.26 -0.27", "As 0.00 -1.26 0.27", "Si 1.69 1.57 0.38", "Si -1.69 1.57 0.38", "C 1.58 -2.21 -0.34", "C -1.58 -2.21 -0.34", "C 0.00 -1.28 2.24", "Si 0.00 0.52 -2.62"]}, "Bader_charges_and_volumes_in_HSE06": "F -0.99 e and 10.3 Å³; As +0.87 e and 14.9 Å³; the perfect host's C -2.87 e and 16.3 Å³; the perfect host's Si +2.87 e and 4.3 Å³", "elastic_dipole_eV": {"HSE06": [8.5, 22.2, 1.0, -0.9, 0.0, 0.0], "DD-r²SCAN": [8.3, 22.7, 1.1, -0.7, 0.0, 0.0], "r²SCAN": [8.9, 22.6, 1.4, -0.6, 0.0, 0.0]}, "relaxation_volume_Å3": {"HSE06": 7.3, "DD-r²SCAN": 7.3, "r²SCAN": 7.7}, "relaxation_volume_with_the_Fermi_level_at_the_conduction_band_Å3": {"HSE06": 8.0, "DD-r²SCAN": 8.2, "r²SCAN": 8.5}, "slopes_of_the_formation_energy": {"meV_per_%_of_biaxial_strain": {"(0 0 1)": {"HSE06": -305, "DD-r²SCAN": -308, "r²SCAN": -313}}, "meV_per_%_of_strain_under_uniaxial_stress": {"[1 0 0]": {"HSE06": -38, "DD-r²SCAN": -36, "r²SCAN": -43}, "[1 1 0], [0 1 0]": {"HSE06": -162, "DD-r²SCAN": -166, "r²SCAN": -166}}}}, {"charge": 1, "net_spin_μB": 1, "structure_in_HSE06": {"point_group_within_0.04_Å": "1", "in_words": "One As has 3 C at 1.95 to 1.99 Å, and lies on a site of Si, which in the perfect crystal has 4 neighbours at a mean 1.89 Å. One F lies between the sites, with 2 Si at 1.76 to 1.77 Å. A site of C, which in the perfect crystal has 4 neighbours at a mean 1.88 Å, is empty, with 1 As at 1.86 Å and 3 Si at 2.07 to 2.18 Å from its middle. The host's other largest moves are Si by 0.30 Å. The largest moments, in μB, are 0.38 on Si.", "nearest_atoms_Å": ["As 1.04 0.84 0.61", "F -0.60 -0.77 -0.57", "Si -0.46 -2.08 0.60", "Si -0.46 -0.15 -2.22", "C 1.12 2.67 -0.03", "C 1.12 0.85 2.56", "C 2.69 -0.07 -0.04", "Si -2.11 0.93 0.68"]}, "Bader_charges_and_volumes_in_HSE06": "As +0.87 e and 14.6 Å³; F -1.00 e and 9.8 Å³", "elastic_dipole_eV": {"HSE06": [13.4, 16.6, 8.0, 5.3, 1.2, 1.3], "DD-r²SCAN": [13.7, 17.0, 8.0, 5.6, 1.1, 1.3], "r²SCAN": [13.4, 17.1, 8.3, 5.3, 1.1, 1.2]}, "relaxation_volume_Å3": {"HSE06": 8.7, "DD-r²SCAN": 8.8, "r²SCAN": 9.1}, "relaxation_volume_with_the_Fermi_level_at_the_conduction_band_Å3": {"HSE06": 9.1, "DD-r²SCAN": 9.3, "r²SCAN": 9.5}, "slopes_of_the_formation_energy": {"meV_per_%_of_biaxial_strain": {"(0 0 1)": {"HSE06": -284, "DD-r²SCAN": -292, "r²SCAN": -291}}, "meV_per_%_of_strain_under_uniaxial_stress": {"[1 0 0]": {"HSE06": -93, "DD-r²SCAN": -97, "r²SCAN": -94}, "[1 1 0]": {"HSE06": -136, "DD-r²SCAN": -140, "r²SCAN": -140}, "[0 1 0]": {"HSE06": -109, "DD-r²SCAN": -113, "r²SCAN": -115}}}}, {"charge": 0, "net_spin_μB": 0, "structure_in_HSE06": {"point_group_within_0.1_Å": "1", "in_words": "One As has 3 C at 1.96 to 1.98 Å, and lies on a site of Si, which in the perfect crystal has 4 neighbours at a mean 1.89 Å. One F lies between the sites, with 1 Si at 1.62 Å and 1 Si at 1.93 Å. A site of C, which in the perfect crystal has 4 neighbours at a mean 1.88 Å, is empty, with 2 Si at 1.80 to 1.85 Å, 1 As at 1.89 Å and 1 Si at 2.38 Å from its middle. The host's other largest moves are Si by 0.50 Å.", "nearest_atoms_Å": ["As 1.01 0.77 0.73", "F -0.50 -0.64 -0.78", "Si -0.50 -0.20 -2.33", "Si -0.71 -1.76 0.78", "Si -2.05 0.52 0.83", "C 1.08 2.61 0.04", "C 1.07 0.79 2.69", "C 2.63 -0.12 0.03"]}, "Bader_charges_and_volumes_in_HSE06": "As +0.87 e and 14.3 Å³; F -0.99 e and 9.4 Å³", "elastic_dipole_eV": {"HSE06": [11.2, -1.6, 28.3, 4.3, 1.2, 9.4], "DD-r²SCAN": [12.1, -1.2, 27.8, 4.7, 0.8, 9.3], "r²SCAN": [11.8, -0.6, 27.9, 4.3, 0.8, 9.1]}, "relaxation_volume_Å3": {"HSE06": 8.8, "DD-r²SCAN": 8.8, "r²SCAN": 9.2}, "slopes_of_the_formation_energy": {"meV_per_%_of_biaxial_strain": {"(0 0 1)": {"HSE06": -40, "DD-r²SCAN": -58, "r²SCAN": -62}}, "meV_per_%_of_strain_under_uniaxial_stress": {"[1 0 0]": {"HSE06": -93, "DD-r²SCAN": -103, "r²SCAN": -99}, "[1 1 0]": {"HSE06": -75, "DD-r²SCAN": -79, "r²SCAN": -82}, "[0 1 0]": {"HSE06": 121, "DD-r²SCAN": 113, "r²SCAN": 106}}}}], "levels": [{"transition": "(+2/+1)", "above_the_valence_band_eV": {"HSE06": 1.99, "DD-r²SCAN": 2.06, "r²SCAN": 1.52}, "growth_of_its_distance_from_the_valence_band_meV_per_GPa": {"HSE06": 9, "DD-r²SCAN": 10, "r²SCAN": 9}, "growth_of_its_distance_from_the_conduction_band_meV_per_GPa": {"HSE06": -7, "DD-r²SCAN": -7, "r²SCAN": -6}}, {"transition": "(+1/0)", "above_the_valence_band_eV": {"HSE06": 2.49, "DD-r²SCAN": 2.71, "r²SCAN": 2.15}, "growth_of_its_distance_from_the_valence_band_meV_per_GPa": {"HSE06": 0, "DD-r²SCAN": 0, "r²SCAN": 1}, "growth_of_its_distance_from_the_conduction_band_meV_per_GPa": {"HSE06": 2, "DD-r²SCAN": 3, "r²SCAN": 1}}], "agreement_of_the_methods": "Each of the defect's volumes and slopes has 3 methods. Of the 18 that aren't close to zero, they agree on every sign, and their range is a median 5% of the largest size. They agree on the order of the charges' volumes.", "series_in_HSE06": {"hydrostatic_pressure": {"volume_change_%": [-1.5, 0.0, 1.5], "pressure_GPa": [3.6, 0.0, -3.38], "band_gap_eV": [3.153, 3.146, 3.138], "charge_+2": {"change_in_formation_energy_meV": [159, 0, -159], "the_same_at_the_conduction_band_meV": [173, 0, -175], "mean_distance_from_F_to_its_2_nearest_Si_Å": [1.829, 1.832, 1.835], "mean_distance_from_As_to_its_3_nearest_C_Å": [1.942, 1.952, 1.962]}, "charge_+1": {"change_in_formation_energy_meV": [191, 0, -190], "the_same_at_the_conduction_band_meV": [198, 0, -198], "mean_distance_from_As_to_its_3_nearest_C_Å": [1.956, 1.965, 1.975], "mean_distance_from_F_to_its_2_nearest_Si_Å": [1.759, 1.766, 1.773]}, "charge_0": {"change_in_formation_energy_meV": [190, 0, -192], "mean_distance_from_As_to_its_3_nearest_C_Å": [1.956, 1.967, 1.977], "mean_distance_from_F_to_its_1_nearest_Si_Å": [1.617, 1.617, 1.617]}, "(+2/+1)_above_the_valence_band_eV": [2.018, 1.986, 1.955], "(+1/0)_above_the_valence_band_eV": [2.492, 2.493, 2.49]}, "biaxial_strain_on_(0 0 1)": {"strain_%": [-2.0, -1.0, 0.0, 1.0, 2.0], "stress_GPa": [-13.7, -6.58, 0.0, 6.06, 11.62], "volume_change_per_unit_strain": 1.8, "band_gap_eV": [2.986, 3.073, 3.146, 3.145, 3.042], "rise_of_the_valence_top_beyond_its_mean_slope_meV": [13, 3, 0, 64, 161], "charge_+2": {"change_in_formation_energy_meV": [524, 310, 0, -182, -298], "the_same_at_the_conduction_band_meV": [204, 164, 0, -184, -506], "mean_distance_from_F_to_its_2_nearest_Si_Å": [2.15, 1.832, 1.832, 1.84, 1.853], "mean_distance_from_As_to_its_3_nearest_C_Å": [1.929, 1.941, 1.952, 1.963, 1.974]}, "charge_+1": {"change_in_formation_energy_meV": [452, 262, 0, -243, -485], "the_same_at_the_conduction_band_meV": [292, 189, 0, -244, -589], "mean_distance_from_As_to_its_3_nearest_C_Å": [1.94, 1.955, 1.965, 1.976, 1.985], "mean_distance_from_F_to_its_2_nearest_Si_Å": [1.78, 1.763, 1.766, 1.772, 1.78]}, "charge_0": {"change_in_formation_energy_meV": [-49, 1, 0, -72, -762], "mean_distance_from_As_to_its_3_nearest_C_Å": [1.943, 1.955, 1.967, 1.979, 1.984], "mean_distance_from_F_to_its_1_nearest_Si_Å": [1.59, 1.592, 1.617, 1.641, 2.019]}, "(+2/+1)_above_the_valence_band_eV": [1.914, 1.938, 1.986, 1.925, 1.799], "(+1/0)_above_the_valence_band_eV": [1.992, 2.231, 2.493, 2.664, 2.216]}, "uniaxial_stress_along_[1 0 0]_unless_another_is_named": {"strain_%": [-1.0, 0.0, 1.0], "stress_GPa": [-5.12, 0.0, 4.87], "volume_change_per_unit_strain": 0.71, "band_gap_eV": [3.04, 3.146, 3.069], "rise_of_the_valence_top_beyond_its_mean_slope_meV": [55, 0, 50], "charge_+2": {"direction": ["[1 0 0]", null, "[1 1 0]"], "change_in_formation_energy_meV": [144, 0, -71], "the_same_at_the_conduction_band_meV": [-68, 0, -225], "mean_distance_from_F_to_its_2_nearest_Si_Å": [1.819, 1.832, 1.833], "mean_distance_from_As_to_its_3_nearest_C_Å": [1.947, 1.952, 1.956]}, "charge_+1": {"direction": ["[1 0 0]", null, "[1 1 0]"], "change_in_formation_energy_meV": [140, 0, -95], "the_same_at_the_conduction_band_meV": [33, 0, -172], "mean_distance_from_As_to_its_3_nearest_C_Å": [1.964, 1.965, 1.968], "mean_distance_from_F_to_its_2_nearest_Si_Å": [1.766, 1.766, 1.77]}, "charge_0": {"direction": ["[0 1 0]", null, "[1 0 0]"], "change_in_formation_energy_meV": [-137, 0, -105], "mean_distance_from_As_to_its_3_nearest_C_Å": [1.96, 1.967, 1.97], "mean_distance_from_F_to_its_1_nearest_Si_Å": [1.596, 1.617, 1.625]}, "(+2/+1)_above_the_valence_band_eV": [1.981, 1.986, 1.962], "(+1/0)_above_the_valence_band_eV": [2.216, 2.493, 2.483]}}, "run_times": ["HSE06 relaxation and search for lower states of the perfect supercell, in the DFT code (400 atoms): 40 s on one H200.", "HSE06 relaxation and search for lower states, in the DFT code, 5 runs (400 atoms): 41 to 61 s each on one H100.", "HSE06 relaxations and searches for lower states under strain of the perfect supercell, in the DFT code, 3 runs (400 atoms): 72 to 78 s each on one H200.", "HSE06 relaxations and searches for lower states under strain of the perfect supercell, in the DFT code, 2 runs (400 atoms): 73 to 140 s each on one H100.", "HSE06 relaxations and searches for lower states under strain, in the DFT code, 3 runs (400 atoms): 283 to 348 s each on one H100.", "DD-r²SCAN relaxation and search for lower states of the perfect supercell, in the DFT code (400 atoms): 55 s on one H200.", "DD-r²SCAN relaxation and search for lower states, in the DFT code, 3 runs (400 atoms): 54 to 75 s each on one H100.", "r²SCAN relaxation and search for lower states of the perfect supercell, in the DFT code (400 atoms): 135 s on 16 vCPUs (AMD EPYC).", "r²SCAN relaxation and search for lower states, in the DFT code, 3 runs (400 atoms): 151 to 799 s each on 16 vCPUs (AMD EPYC, Intel Xeon)."]}